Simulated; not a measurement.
{"material": "I4/mmm ZrH₂(101) on R3m GeTe(11-20)", "family": "metals on semiconductors and insulators", "design": {"substrate": "GeTe", "film": "ZrH2", "fit": 1}, "method": "One abrupt interface between two stoichiometric slabs in vacuum, at 0 K, with the film strained to the substrate. Indices are on the axes of each space group's standard setting. Each crystal was relaxed beforehand in r²SCAN+rVV10 in VASP. The learned potential PET-MAD ranked its faces and endings, and with D3 chose the arrangement, and but for magnetic metals and some other magnets set the film's thinning and inner displacements and each slab's far face, which DFT holds as they are. r²SCAN+rVV10 in our DFT code (PAW, 480 eV, dipole correction) relaxed up to 6 Å on each side of the interface, and the same atoms of each slab alone, for up to three pairs of endings. The values are those of the pair with the highest work of separation less the cost of its two cuts, which is the potential's less what the bare slabs gain in DFT. Band edges are those of the unstrained bulk crystals in HSE06, plus any spin–orbit shift, lined up by the atoms' potentials in each slab's middle, and followed to the interface along any field there. The spin–orbit shifts of GeTe are HSE06's own, on that build. They're how far the whole zone's edges move, against the mean potential, when the coupling is turned on.", "check_against_measurements": {"summary": "The barriers were compared with published measurements on 249 pairs, whatever face was measured and with a pair's two barriers related by its measured gap, and were 0.45 eV off for electrons and 0.53 for holes (root mean square), with the largest misses on wide gaps. Their differences between two substrates under one metal beat predicting none, though for electrons only narrowly without the gaps of over 5 eV, but those between two metals on one substrate didn't: they were 0.44 eV off against 0.38, though 70% of those measured at 0.2 eV or more had the right sign. The works were compared with those of 62 pairs, mostly from liquid drops on ceramics or glass and then raised by 28% (the median by which the solid metals' calculated surface energies exceed their liquids' measured surface tensions), and were 0.76 J/m² too high on average, most of all on nitrides, SiC and diamond, and their differences were worse than predicting none (1.04 against 0.54 J/m²). The dipole is unchecked. Where two metals' barriers were calculated to differ by 0.65 eV or more, the measured difference was typically a third of that, so a ranking of metals is the calculation's, and may not hold in real contacts. The 25 electron barriers that were calculated at 0.6 eV or less, with 1.5 eV or more for holes, were 0.5 eV too low on average. About a fifth of the library was added after this comparison: most of its magnets, ordered alloys and semimetals, every crystal of over 24 atoms, and those with Pr, Nd or a noble gas. Eleven electron barriers with those metals, seven of them Cr's, were then 0.77 eV off, or 0.43 without Cr on BN, which was 2.2 eV too low. Three more were stopped unfinished.", "properties": {"electron barrier": {"bar": "missed, with an error in a change of substrate of 0.63 eV, against a bar of 0.40 and 1.31 for predicting no change", "least_change_taken_as_resolved": "0.65 eV"}, "hole barrier": {"bar": "missed, with an error in a change of substrate of 0.80 eV, against a bar of 0.40 and 1.71 for predicting no change", "least_change_taken_as_resolved": "0.8 eV"}}, "failed": {"a barrier's change between two metals on one substrate": "an error of 0.44 eV, against a bar of 0.40 and 0.38 for predicting no change", "work of separation": "an error in a change of 1.04 J/m², against a bar of 0.45 and 0.54 for predicting no change"}}, "known_limit": "Against measurements of liquid metals on crystals with a gap, this method's works of separation did worse than predicting no change. They are those of ideal, clean faces, and can be many times the measured ones, above all on diamond, SiC and nitrides. Our DFT code often warns that a k-mesh, which is shifted off Γ, lacks the crystal's symmetry. For 107 bulk crystals with that warning, the HSE06 gaps were within 0.1 eV of VASP's. Its effect on the slabs is untested.", "warnings": ["Nothing tests how far the two crystals would react in time, or whether this interface could be grown. Other faces, endings or oxygen contents can give very different values."], "caution": "Some of these results are doubtful; see the notes after them.", "substrate": {"formula": "GeTe", "space_group": "R3m", "lattice_lengths_A": [4.177, 4.177, 10.751], "face": "(11-20)", "cells_in_the_ending": 1, "outer_planes_before_relaxing": "GeTe, GeTe at 2.1 Å", "on_the_relaxed_bare_face": "each element's outermost atom lies at a depth of 0.0 Å for Te and 0.2 Å for Ge", "hse06_gap_eV": 0.6, "r2scan_rvv10_gap_without_spin_orbit_coupling_eV": 0.55, "spin_orbit_coupling_included": true, "bare_ionisation_energy_eV": 4.67, "bare_electron_affinity_eV": 4.07}, "film": {"formula": "ZrH2", "space_group": "I4/mmm", "lattice_lengths_A": [3.508, 3.508, 4.443], "face": "(101)", "cells_in_the_ending": 1, "outer_planes_before_relaxing": "H, Zr at 0.7 Å, H at 1.4 Å, H at 2.8 Å", "on_the_relaxed_bare_face": "each element's outermost atom lies at a depth of 0.0 Å for H and 0.9 Å for Zr", "note": "The lattice lengths are the unstrained crystal's, and the bare levels the strained film's.", "bare_work_function_eV": 3.83}, "fit": "8 cells of ZrH₂(101) on 3 of GeTe(11-20), with [13-1] along [2-201], in 77.8 Å² and 162 atoms; the film is strained by +0.8% and −2.8% in the plane and +0.9% along its normal", "values": {"electron_barrier_eV": 0.67, "hole_barrier_eV": -0.07, "work_of_separation_J_per_m2": 1.23, "shortest_distance_across_A": 2.38, "interface_dipole_eV": -0.91}, "standard_errors": {"electron_barrier_eV": 0.2, "hole_barrier_eV": 0.2, "interface_dipole_eV": 0.2}, "definitions": {"electron_barrier_eV": "The substrate's conduction edge less the Fermi level.", "hole_barrier_eV": "The Fermi level less the substrate's valence edge.", "work_of_separation_J_per_m2": "The energy to part the interface into two relaxed slabs, with the film still strained.", "shortest_distance_across_A": "The shortest distance between an atom of the substrate and one of the film.", "interface_dipole_eV": "How far joining raises the film's levels against the substrate's, from where a common vacuum level puts them.", "standard_errors": "Rough allowances for tied endings, a field in a slab, charge in r²SCAN's bands or a semimetal's gap on the k-mesh. They aren't statistical, and leave out the method's own error."}, "search": ["the learned potential PET-MAD, with D3's dispersion, relaxed 32 placings, and has a work of separation of 1.29 J/m² for this one", "GeTe ends, before relaxing and in one cell of its face, in GeTe, GeTe at 2.1 Å", "ZrH₂ ends, before relaxing and in one cell of its face, in H, Zr at 0.7 Å, H at 1.4 Å, H at 2.8 Å"], "other_endings": [], "bonding": "shortest distance across 2.38 Å (H–Ge, the film's atom first); contacts within 1.17 times their covalent radii and 0.7 Å of both atoms' shortest: Zr–Ge 6.4 per nm² at 2.74–3.18 Å, Zr–Te 5.1 per nm² at 2.93–3.13 Å", "structure": {"cell_A": [[0.281, 6.002, 0.0], [-12.958, 0.0, 0.0], [0.0, 0.0, 46.08]], "symbols": "Ge Te Ge Te Ge Te Ge Te Ge Te Ge Te Ge Te Ge Te Ge Te Ge Te Ge Te Ge Te Ge Te Ge Te Ge Te Ge Te Ge Te Ge Te Ge Te Ge Te Ge Te Ge Te Ge Te Ge Te Ge Te Ge Te Ge Te Ge Te Ge Te Ge Te Ge Te Ge Te Ge Te H Zr H H Zr H H Zr H H Zr H H Zr H H Zr H H Zr H H Zr H H Zr H H Zr H H Zr H H Zr H H Zr H H Zr H H Zr H H Zr H H Zr H H Zr H H Zr H H Zr H H Zr H H Zr H H Zr H H Zr H H Zr H H Zr H H Zr H H Zr H H Zr H H Zr H H Zr H H Zr H", "substrate_atoms": 66, "positions_from_the_learned_potential_A": [[-4.62, 0.07, 6.8], [-4.53, 2.76, 6.53], [-6.56, 2.94, 8.41], [-6.56, 5.78, 8.61], [-4.41, 0.08, 10.88], [-4.5, 2.79, 10.8], [-6.36, 2.99, 12.86], [-6.51, 5.79, 12.86], [-4.06, 5.99, 14.95], [-4.49, 2.79, 14.95], [-6.36, 2.99, 17.04], [-6.51, 5.79, 17.04], [-4.06, 5.99, 19.13], [-4.49, 2.79, 19.13], [-6.36, 2.99, 21.22], [-6.51, 5.79, 21.22], [-4.01, 5.98, 23.41], [-4.41, 2.79, 23.33], [-6.47, 3.02, 25.33], [-6.48, 5.79, 25.22], [-5.36, 0.35, 28.0], [-4.63, 2.87, 27.45], [-0.3, 0.07, 6.8], [-0.21, 2.76, 6.53], [-2.24, 2.94, 8.41], [-2.24, 5.78, 8.61], [-0.09, 0.08, 10.88], [-0.18, 2.79, 10.8], [-2.04, 2.99, 12.86], [-2.19, 5.79, 12.86], [0.26, 5.99, 14.95], [-0.17, 2.79, 14.95], [-2.04, 2.99, 17.04], [-2.19, 5.79, 17.04], [0.26, 5.99, 19.13], [-0.17, 2.79, 19.13], [-2.04, 2.99, 21.22], [-2.19, 5.79, 21.22], [0.04, 5.95, 23.58], [-0.19, 2.78, 23.35], [-2.19, 3.06, 25.31], [-2.18, 5.81, 25.47], [-12.74, 0.35, 27.74], [-0.24, 2.96, 27.55], [-8.94, 0.07, 6.8], [-8.85, 2.76, 6.53], [-10.88, 2.94, 8.41], [-10.87, 5.78, 8.61], [-8.73, 0.08, 10.88], [-8.82, 2.79, 10.8], [-10.68, 2.99, 12.86], [-10.83, 5.79, 12.86], [-8.38, 5.99, 14.95], [-8.81, 2.79, 14.95], [-10.68, 2.99, 17.04], [-10.83, 5.79, 17.04], [-8.38, 5.99, 19.13], [-8.81, 2.79, 19.13], [-10.68, 2.99, 21.22], [-10.83, 5.79, 21.22], [-8.46, 5.98, 23.24], [-8.85, 2.8, 23.37], [-10.76, 2.98, 25.48], [-10.87, 5.84, 25.61], [-8.11, 0.23, 27.6], [-8.62, 2.85, 27.32], [-0.99, 4.37, 39.55], [-12.35, 3.34, 38.67], [-2.48, 5.27, 38.0], [-12.19, 3.12, 36.64], [-2.32, 5.04, 35.86], [-0.69, 3.98, 35.16], [-2.19, 4.87, 33.8], [-0.58, 3.79, 33.09], [-11.93, 2.73, 32.35], [-0.54, 3.62, 30.99], [-2.12, 2.61, 30.15], [-2.05, 4.59, 29.49], [-10.71, 4.37, 39.55], [-9.11, 3.34, 38.67], [-12.2, 5.27, 38.0], [-8.95, 3.12, 36.64], [-12.04, 5.04, 35.86], [-10.41, 3.98, 35.16], [-11.93, 4.87, 33.8], [-10.31, 3.81, 33.09], [-8.7, 2.76, 32.37], [-10.27, 3.7, 30.99], [-11.87, 2.57, 30.26], [-11.7, 4.5, 29.64], [-7.47, 4.37, 39.55], [-5.87, 3.34, 38.67], [-8.96, 5.27, 38.0], [-5.71, 3.12, 36.64], [-8.8, 5.04, 35.86], [-7.17, 3.98, 35.16], [-8.69, 4.87, 33.79], [-7.06, 3.81, 33.1], [-5.45, 2.75, 32.39], [-7.0, 3.71, 31.01], [-8.66, 2.68, 30.26], [-8.5, 4.6, 29.71], [-4.23, 4.37, 39.55], [-2.63, 3.34, 38.67], [-5.72, 5.27, 38.0], [-2.47, 3.12, 36.64], [-5.56, 5.04, 35.86], [-3.93, 3.98, 35.16], [-5.43, 4.86, 33.8], [-3.8, 3.79, 33.1], [-2.19, 2.73, 32.29], [-3.71, 3.65, 30.99], [-5.36, 2.62, 30.29], [-5.28, 4.56, 29.8], [-2.75, 1.37, 39.55], [-1.15, 0.34, 38.67], [-4.24, 2.27, 38.0], [-0.99, 0.12, 36.64], [-4.08, 2.04, 35.86], [-2.46, 0.98, 35.16], [-3.95, 1.86, 33.8], [-2.33, 0.8, 33.09], [-0.44, 5.74, 32.36], [-2.24, 0.66, 30.99], [-3.61, 5.61, 30.3], [-3.75, 1.54, 29.78], [-12.47, 1.37, 39.55], [-10.87, 0.34, 38.67], [-1.0, 2.27, 38.0], [-10.71, 0.12, 36.64], [-0.84, 2.04, 35.86], [-12.17, 0.98, 35.16], [-0.71, 1.86, 33.8], [-12.06, 0.8, 33.1], [-10.17, 5.75, 32.3], [-12.01, 0.63, 31.04], [-0.37, 5.54, 30.26], [-0.56, 1.47, 29.85], [-9.23, 1.37, 39.55], [-7.63, 0.34, 38.67], [-10.72, 2.27, 38.0], [-7.47, 0.12, 36.64], [-10.56, 2.04, 35.86], [-8.93, 0.98, 35.16], [-10.44, 1.88, 33.8], [-8.83, 0.81, 33.09], [-6.93, 5.76, 32.36], [-8.79, 0.71, 30.99], [-10.13, 5.65, 30.2], [-10.26, 1.6, 29.56], [-5.99, 1.37, 39.55], [-4.39, 0.34, 38.67], [-7.48, 2.27, 38.0], [-4.23, 0.12, 36.64], [-7.32, 2.04, 35.86], [-5.69, 0.98, 35.16], [-7.21, 1.87, 33.8], [-5.58, 0.8, 33.12], [-3.69, 5.75, 32.38], [-5.51, 0.68, 31.08], [-6.86, 5.69, 30.24], [-7.03, 1.66, 29.77]], "relaxed_positions_A": [[-4.62, 0.07, 6.8], [-4.53, 2.76, 6.53], [-6.56, 2.94, 8.41], [-6.56, 5.78, 8.61], [-4.41, 0.08, 10.88], [-4.5, 2.79, 10.8], [-6.36, 2.99, 12.86], [-6.51, 5.79, 12.86], [-4.06, 5.99, 14.95], [-4.49, 2.79, 14.95], [-6.36, 2.99, 17.04], [-6.51, 5.79, 17.04], [-4.06, 5.99, 19.13], [-4.49, 2.79, 19.13], [-6.36, 2.99, 21.22], [-6.51, 5.79, 21.22], [-4.01, 6.01, 23.37], [-4.43, 2.82, 23.31], [-6.46, 3.09, 25.36], [-6.47, 5.81, 25.21], [-5.38, 0.37, 28.02], [-4.62, 2.89, 27.47], [-0.3, 0.07, 6.8], [-0.21, 2.76, 6.53], [-2.24, 2.94, 8.41], [-2.24, 5.78, 8.61], [-0.09, 0.08, 10.88], [-0.18, 2.79, 10.8], [-2.04, 2.99, 12.86], [-2.19, 5.79, 12.86], [0.26, 5.99, 14.95], [-0.17, 2.79, 14.95], [-2.04, 2.99, 17.04], [-2.19, 5.79, 17.04], [0.26, 5.99, 19.13], [-0.17, 2.79, 19.13], [-2.04, 2.99, 21.22], [-2.19, 5.79, 21.22], [0.05, 6.01, 23.59], [-0.18, 2.82, 23.33], [-2.2, 3.14, 25.23], [-2.19, 5.86, 25.43], [-12.8, 0.48, 27.82], [-0.35, 3.07, 27.64], [-8.94, 0.07, 6.8], [-8.85, 2.76, 6.53], [-10.88, 2.94, 8.41], [-10.87, 5.78, 8.61], [-8.73, 0.08, 10.88], [-8.82, 2.79, 10.8], [-10.68, 2.99, 12.86], [-10.83, 5.79, 12.86], [-8.38, 5.99, 14.95], [-8.81, 2.79, 14.95], [-10.68, 2.99, 17.04], [-10.83, 5.79, 17.04], [-8.38, 5.99, 19.13], [-8.81, 2.79, 19.13], [-10.68, 2.99, 21.22], [-10.83, 5.79, 21.22], [-8.45, 5.95, 23.22], [-8.85, 2.76, 23.37], [-10.72, 2.89, 25.48], [-10.92, 5.94, 25.66], [-8.1, 0.28, 27.62], [-8.63, 2.91, 27.34], [-0.99, 4.4, 39.57], [-12.35, 3.37, 38.69], [-2.49, 5.29, 38.02], [-12.2, 3.14, 36.66], [-2.33, 5.07, 35.88], [-0.7, 4.0, 35.18], [-2.19, 4.87, 33.82], [-0.58, 3.78, 33.08], [-11.93, 2.72, 32.33], [-0.5, 3.62, 30.99], [-2.12, 2.59, 30.18], [-2.05, 4.6, 29.54], [-10.71, 4.4, 39.57], [-9.11, 3.37, 38.69], [-12.21, 5.29, 38.02], [-8.96, 3.14, 36.66], [-12.04, 5.07, 35.88], [-10.42, 4.0, 35.18], [-11.93, 4.86, 33.81], [-10.3, 3.79, 33.09], [-8.68, 2.74, 32.4], [-10.25, 3.69, 31.0], [-11.83, 2.57, 30.25], [-11.67, 4.52, 29.64], [-7.47, 4.4, 39.57], [-5.87, 3.37, 38.69], [-8.97, 5.29, 38.02], [-5.72, 3.14, 36.66], [-8.81, 5.07, 35.88], [-7.18, 4.0, 35.18], [-8.68, 4.87, 33.81], [-7.04, 3.79, 33.12], [-5.44, 2.73, 32.4], [-6.98, 3.69, 31.02], [-8.64, 2.65, 30.31], [-8.47, 4.57, 29.72], [-4.23, 4.4, 39.57], [-2.64, 3.37, 38.69], [-5.73, 5.29, 38.02], [-2.48, 3.14, 36.66], [-5.57, 5.07, 35.88], [-3.94, 4.0, 35.18], [-5.42, 4.86, 33.82], [-3.79, 3.78, 33.1], [-2.19, 2.71, 32.32], [-3.72, 3.64, 30.99], [-5.37, 2.6, 30.29], [-5.28, 4.54, 29.78], [-2.76, 1.4, 39.57], [-1.16, 0.36, 38.69], [-4.25, 2.29, 38.02], [-1.0, 0.14, 36.66], [-4.09, 2.06, 35.88], [-2.46, 1.0, 35.18], [-3.94, 1.85, 33.82], [-2.32, 0.79, 33.09], [-0.43, 5.73, 32.37], [-2.25, 0.65, 31.0], [-3.62, 5.62, 30.31], [-3.73, 1.51, 29.71], [-12.47, 1.4, 39.57], [-10.87, 0.36, 38.69], [-1.01, 2.29, 38.02], [-10.72, 0.14, 36.66], [-0.85, 2.06, 35.88], [-12.18, 1.0, 35.18], [-0.71, 1.86, 33.81], [-12.04, 0.78, 33.1], [-10.15, 5.73, 32.31], [-11.97, 0.64, 31.04], [-0.34, 5.56, 30.28], [-0.55, 1.47, 29.87], [-9.23, 1.4, 39.57], [-7.63, 0.36, 38.69], [-10.73, 2.29, 38.02], [-7.48, 0.14, 36.66], [-10.57, 2.06, 35.88], [-8.94, 1.0, 35.18], [-10.44, 1.87, 33.82], [-8.82, 0.8, 33.1], [-6.93, 5.74, 32.38], [-8.76, 0.69, 31.02], [-10.08, 5.64, 30.23], [-10.22, 1.58, 29.55], [-5.99, 1.4, 39.57], [-4.4, 0.36, 38.69], [-7.49, 2.29, 38.02], [-4.24, 0.14, 36.66], [-7.33, 2.06, 35.88], [-5.7, 1.0, 35.18], [-7.2, 1.86, 33.82], [-5.57, 0.79, 33.11], [-3.68, 5.73, 32.39], [-5.51, 0.68, 31.08], [-6.85, 5.68, 30.27], [-7.04, 1.64, 29.7]], "largest_force_eV_per_A": 0.036}, "notes_on_the_results": {"warnings": ["The Fermi level has reached r²SCAN's own valence band, whose carriers hold it back, so the barriers are less sure. The edges are read just behind the relaxed atoms.", "A negative barrier's size isn't reliable, since the edges were corrected after the charge had settled, and the k-mesh misses the band's extremum. It means that there is little or no barrier, and that the other is about the gap.", "The joined cell has rearranged, moving an atom of Ge in GeTe by 1.2 Å, and another search could end elsewhere.", "The comparison with measurements had no search of the whole zone, and took every spin–orbit shift from r²SCAN, so it doesn't test how the edges of GeTe are found here."]}, "run_times": ["structure search with the learned potential PET-MAD and D3 (162 atoms): 449 s on 16 vCPUs (AMD EPYC).", "r²SCAN+rVV10 potentials and edges of a bulk crystal in our DFT code (2 atoms): 11 s on 16 vCPUs (AMD EPYC).", "HSE06 band edges of a bulk crystal in our DFT code (2 atoms): 11 s on 16 vCPUs (AMD EPYC).", "r²SCAN+rVV10 relaxation of a slab in our DFT code, 3 runs (66 to 162 atoms): 70 to 460 s each on 16 vCPUs (AMD EPYC).", "r²SCAN+rVV10 single point of a slab in our DFT code (162 atoms): 223 s on 60 vCPUs (Intel Xeon).", "r²SCAN+rVV10 single point of a slab in our DFT code, 2 runs (66 to 96 atoms): 54 to 112 s each on 16 vCPUs (AMD EPYC).", "HSE06 band edges of GeTe, at listed points and over the zone, in our DFT code (2 atoms): 11 s on 16 vCPUs (AMD EPYC).", "HSE06 band edges of GeTe over the zone, without and with spin–orbit coupling, each started from r²SCAN, in our DFT code (2 atoms): 110 s on 16 vCPUs (Intel Xeon)."]}